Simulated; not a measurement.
{"material": "Cmc2₁ SrBi₂Ta₂O₉(100) on Pm-3m SrTiO₃(100)", "family": "junctions of semiconductors and insulators", "design": {"substrate": "SrTiO3", "film": "SrBi2Ta2O9", "fit": 1}, "method": "One abrupt interface between two stoichiometric slabs in vacuum, at 0 K, with the film strained to the substrate. Indices are on the axes of each space group's standard setting. Each crystal was relaxed beforehand in r²SCAN+rVV10 in VASP. The learned potential PET-MAD ranked its faces and endings, and with D3 chose the arrangement, and but for magnetic metals and some other magnets set the film's thinning and inner displacements and each slab's far face, which DFT holds as they are. r²SCAN+rVV10 in our DFT code (PAW, 480 eV, dipole correction) relaxed up to 6 Å on each side of the interface, and the same atoms of each slab alone, for up to three pairs of endings. The values are those of the pair with the highest work of separation less the cost of its two cuts, which is the potential's less what the bare slabs gain in DFT. Band edges are those of the unstrained bulk crystals in HSE06, plus any spin–orbit shift from r²SCAN in VASP, lined up by the atoms' potentials in each slab's middle, and followed to the interface along any field there.", "check_against_measurements": {"summary": "The valence offsets were compared with published measurements on 103 pairs, whatever face was measured, and the conduction offsets on 40, many of them derived from measured gaps. They were 0.91 and 0.93 eV off (root mean square). Half of the valence offsets were within 0.38 eV, but 19 missed by over 1 eV, and the worst by 3.9 eV. Sorted afterwards, those with a face that is said to be made neutral by a partly filled plane, or with a warning of a field, did no better than predicting no change, and those with a gap of over 6 eV were about 1.2 eV off. The work and the dipole are unchecked. About a fifth of the library was added after this comparison: most of its magnets, ordered alloys and semimetals, every crystal of over 24 atoms, and those with Pr, Nd or a noble gas.", "properties": {"valence offset": {"bar": "missed, with a mean error in a change of 0.92 eV, against a bar of 0.35 and 1.76 for predicting no change", "least_change_taken_as_resolved": "0.95 eV"}, "conduction offset": {"bar": "missed, with a mean error in a change of 0.70 eV, against a bar of 0.35 and 1.42 for predicting no change", "least_change_taken_as_resolved": "0.95 eV"}}}, "known_limit": "Our DFT code often warns that a k-mesh, which is shifted off Γ, lacks the crystal's symmetry. For 107 bulk crystals with that warning, the HSE06 gaps were within 0.1 eV of VASP's. Its effect on the slabs is untested.", "warnings": ["Only those faces of SrBi₂Ta₂O₉ that have small cells were tried, so it may have one of lower energy.", "Nothing tests how far the two crystals would react in time, or whether this interface could be grown. Other faces, endings or oxygen contents can give very different values."], "caution": "Some of these results are doubtful; see the notes after them.", "substrate": {"formula": "SrTiO3", "space_group": "Pm-3m", "lattice_lengths_A": [3.902, 3.902, 3.902], "face": "(100)", "cells_in_the_ending": 1, "outer_planes_before_relaxing": "TiO₂, SrO at 2.0 Å", "on_the_relaxed_bare_face": "each element's outermost atom lies at a depth of 0.0 Å for O, 0.1 Å for Ti and 1.8 Å for Sr", "hse06_gap_eV": 3.34, "r2scan_rvv10_gap_without_spin_orbit_coupling_eV": 2.27, "spin_orbit_coupling_included": true, "bare_ionisation_energy_eV": 7.15, "bare_electron_affinity_eV": 3.81}, "film": {"formula": "SrBi2Ta2O9", "space_group": "Cmc2_1", "lattice_lengths_A": [24.755, 5.533, 5.518], "face": "(100)", "cells_in_the_ending": 1, "outer_planes_before_relaxing": "O₂, Bi₂ at 1.3 Å, O₂ at 2.3 Å (the cut goes through a plane of O₄, and leaves it partly filled, with O₂)", "on_the_relaxed_bare_face": "each element's outermost atom lies at a depth of 0.0 Å for O, 1.1 Å for Bi, 4.2 Å for Ta and 6.3 Å for Sr", "note": "The lattice lengths are the unstrained crystal's, and the bare levels the strained film's.", "hse06_gap_eV": 3.74, "r2scan_rvv10_gap_without_spin_orbit_coupling_eV": 2.9, "spin_orbit_coupling_included": true, "bare_ionisation_energy_eV": 8.58, "bare_electron_affinity_eV": 4.85}, "fit": "1 cell of SrBi₂Ta₂O₉(100) on 2 of SrTiO₃(100), with [010] along [011], in 30.5 Å² and 106 atoms; the film is strained by +0.0% and −0.3% in the plane and +0.2% along its normal", "values": {"valence_offset_eV": -0.12, "conduction_offset_eV": 0.28, "work_of_separation_J_per_m2": 1.93, "shortest_distance_across_A": 1.94, "interface_dipole_eV": 1.31, "alignment": "between types I and II, as the two valence edges are nearly level"}, "standard_errors": {}, "definitions": {"valence_offset_eV": "The film's valence edge less the substrate's.", "conduction_offset_eV": "The film's conduction edge less the substrate's.", "work_of_separation_J_per_m2": "The energy to part the interface into two relaxed slabs, with the film still strained.", "shortest_distance_across_A": "The shortest distance between an atom of the substrate and one of the film.", "interface_dipole_eV": "How far joining raises the film's levels against the substrate's, from where a common vacuum level puts them."}, "search": ["the learned potential PET-MAD, with D3's dispersion, relaxed 32 placings of 2 pairs of endings, and has a work of separation of 1.92 J/m² for this one", "SrTiO₃ ends, before relaxing and in one cell of its face, in TiO₂, SrO at 2.0 Å", "SrBi₂Ta₂O₉ ends, before relaxing and in one cell of its face, in O₂, Bi₂ at 1.3 Å, O₂ at 2.3 Å (the cut goes through a plane of O₄, and leaves it partly filled, with O₂)"], "other_endings": ["in the same DFT with SrTiO₃ ending in SrO, TiO₂ at 2.0 Å, which ranks 0.43 J/m² behind: valence offset −0.84 eV, conduction offset −0.44 eV, dipole +3.15 eV and work of separation 1.50 J/m², with a bare ionisation energy of 4.59 eV for SrTiO₃ and Bi–O nearest across (its joined cell's furthest atom, of Bi, moved 0.63 Å)"], "bonding": "shortest distance across 1.94 Å (O–Ti, the film's atom first); contacts within 1.17 times their covalent radii and 0.7 Å of both atoms' shortest: O–Ti 6.6 per nm² at 1.94–1.97 Å, Bi–O 3.3 per nm² at 2.28 Å", "structure": {"cell_A": [[3.902, 3.902, 0.0], [-3.902, 3.902, 0.0], [0.0, 0.0, 57.6]], "symbols": "Sr O Ti O O Sr O Ti O O Sr O Ti O O Sr O Ti O O Sr O Ti O O Sr O Ti O O Sr O Ti O O Sr O Ti O O Sr O Ti O O Sr O Ti O O O O Bi Bi O O Ta Ta O O O O Sr Sr O O O O O O Ta Ta O O Bi Bi O O O O Bi Bi O O Ta Ta O O O O Sr Sr O O O O Ta Ta O O O O Bi Bi O O", "substrate_atoms": 50, "positions_from_the_learned_potential_A": [[-3.9, 3.9, 6.99], [-1.95, 5.85, 6.78], [1.95, 1.95, 8.68], [-0.0, 1.95, 8.73], [-1.95, 3.9, 8.73], [-3.9, 3.9, 10.74], [-1.95, 5.85, 10.7], [1.95, 1.95, 12.63], [-0.0, 1.95, 12.63], [-1.95, 3.9, 12.63], [0.0, 0.0, 14.58], [1.95, 1.95, 14.58], [1.95, 1.95, 16.53], [-0.0, 1.95, 16.53], [-1.95, 3.9, 16.53], [0.0, 0.0, 18.48], [1.95, 1.95, 18.48], [-1.95, 5.81, 20.43], [0.01, 1.87, 20.49], [-1.85, 3.92, 20.41], [0.0, 7.74, 22.4], [-1.86, 5.88, 22.37], [-1.96, 5.73, 24.3], [-0.0, 1.93, 24.34], [-1.84, 3.95, 24.22], [0.0, 3.9, 6.99], [1.95, 5.85, 6.78], [-1.95, 1.95, 8.68], [-0.0, 5.85, 8.73], [1.95, 3.9, 8.73], [0.0, 3.9, 10.74], [1.95, 5.85, 10.7], [1.95, 5.85, 12.63], [-0.0, 5.85, 12.63], [1.95, 3.9, 12.63], [-0.0, 3.9, 14.58], [1.95, 5.85, 14.58], [1.95, 5.85, 16.53], [-0.0, 5.85, 16.53], [1.95, 3.9, 16.53], [-0.0, 3.9, 18.48], [1.95, 5.85, 18.48], [1.92, 5.81, 20.43], [0.0, 5.97, 20.39], [1.86, 3.92, 20.43], [-0.0, 3.81, 22.36], [1.86, 5.91, 22.37], [1.96, 5.72, 24.31], [0.0, 6.08, 24.55], [1.83, 3.95, 24.18], [-3.73, 3.92, 50.82], [1.64, 5.38, 50.81], [-0.55, 1.59, 49.72], [0.06, 6.11, 49.72], [-2.38, 3.18, 48.41], [2.39, 4.04, 48.41], [-2.0, 3.61, 46.61], [1.95, 3.66, 46.61], [-0.01, 3.53, 46.67], [-1.88, 5.57, 46.66], [-0.0, 7.57, 46.14], [1.88, 5.56, 46.15], [-0.06, 5.61, 44.53], [-0.05, 1.72, 44.53], [1.8, 3.44, 44.53], [-1.77, 3.75, 44.53], [1.82, 5.56, 42.8], [0.0, 7.63, 42.82], [-1.79, 5.56, 42.44], [-0.0, 3.43, 42.42], [1.93, 3.65, 42.42], [-1.98, 3.63, 42.42], [2.24, 3.81, 40.57], [-2.18, 3.35, 40.57], [-0.1, 5.95, 39.58], [-0.33, 1.81, 39.56], [1.85, 1.86, 38.36], [-0.17, 3.73, 38.35], [1.78, 5.68, 38.3], [3.81, 3.81, 38.29], [1.62, 3.76, 37.09], [-2.05, 3.99, 37.07], [-0.23, 5.3, 36.08], [0.28, 1.87, 36.08], [-0.03, 5.58, 34.23], [-0.02, 1.7, 34.23], [1.95, 5.38, 34.23], [0.16, 7.51, 34.21], [-1.95, 5.67, 33.83], [-0.13, 3.61, 33.84], [-2.01, 3.66, 32.12], [1.9, 3.67, 32.12], [-0.16, 1.49, 32.12], [0.18, 5.7, 32.12], [-0.06, 3.62, 30.41], [-1.96, 5.61, 30.4], [-0.02, 1.67, 30.04], [-0.02, 5.55, 30.03], [0.04, 7.51, 30.03], [1.94, 5.52, 30.16], [0.07, 1.92, 28.19], [-0.08, 5.37, 28.12], [-0.0, 6.93, 26.64], [-0.01, 3.2, 26.53], [-1.91, 2.1, 26.25], [1.91, 2.15, 26.22]], "relaxed_positions_A": [[-3.9, 3.9, 6.99], [-1.95, 5.85, 6.78], [1.95, 1.95, 8.68], [-0.0, 1.95, 8.73], [-1.95, 3.9, 8.73], [-3.9, 3.9, 10.74], [-1.95, 5.85, 10.7], [1.95, 1.95, 12.63], [0.0, 1.95, 12.63], [-1.95, 3.9, 12.63], [0.0, 0.0, 14.58], [1.95, 1.95, 14.58], [1.95, 1.95, 16.53], [0.0, 1.95, 16.53], [-1.95, 3.9, 16.53], [0.0, 0.0, 18.48], [1.95, 1.95, 18.48], [-1.95, 5.81, 20.43], [0.0, 1.91, 20.48], [-1.89, 3.92, 20.41], [-0.01, 7.75, 22.41], [-1.87, 5.88, 22.38], [-1.95, 5.73, 24.32], [-0.0, 1.88, 24.38], [-1.78, 3.95, 24.23], [0.0, 3.9, 6.99], [1.95, 5.85, 6.78], [-1.95, 1.95, 8.68], [-0.0, 5.85, 8.73], [1.95, 3.9, 8.73], [0.0, 3.9, 10.74], [1.95, 5.85, 10.7], [1.95, 5.85, 12.63], [0.0, 5.85, 12.63], [1.95, 3.9, 12.63], [0.0, 3.9, 14.58], [1.95, 5.85, 14.58], [1.95, 5.85, 16.53], [0.0, 5.85, 16.53], [1.95, 3.9, 16.53], [0.0, 3.9, 18.48], [1.95, 5.85, 18.48], [1.93, 5.82, 20.43], [0.0, 5.93, 20.4], [1.9, 3.92, 20.42], [-0.01, 3.83, 22.35], [1.88, 5.91, 22.38], [1.95, 5.73, 24.32], [0.0, 6.13, 24.54], [1.78, 3.95, 24.19], [-3.73, 3.89, 50.82], [1.64, 5.36, 50.81], [-0.55, 1.57, 49.72], [0.07, 6.09, 49.71], [-2.38, 3.15, 48.41], [2.39, 4.01, 48.4], [-2.0, 3.59, 46.61], [1.95, 3.63, 46.6], [-0.01, 3.5, 46.67], [-1.88, 5.54, 46.66], [0.0, 7.55, 46.14], [1.89, 5.54, 46.15], [-0.06, 5.59, 44.53], [-0.05, 1.7, 44.53], [1.8, 3.42, 44.53], [-1.77, 3.72, 44.53], [1.83, 5.53, 42.8], [0.0, 7.6, 42.82], [-1.78, 5.54, 42.44], [-0.0, 3.41, 42.41], [1.94, 3.62, 42.42], [-1.98, 3.61, 42.42], [2.24, 3.79, 40.57], [-2.18, 3.32, 40.57], [-0.1, 5.92, 39.58], [-0.33, 1.78, 39.56], [1.86, 1.83, 38.36], [-0.17, 3.7, 38.35], [1.78, 5.65, 38.3], [3.81, 3.78, 38.29], [1.62, 3.74, 37.09], [-2.05, 3.97, 37.07], [-0.22, 5.27, 36.08], [0.29, 1.84, 36.07], [-0.03, 5.56, 34.22], [-0.01, 1.67, 34.23], [1.95, 5.36, 34.23], [0.17, 7.49, 34.21], [-1.95, 5.65, 33.83], [-0.12, 3.58, 33.84], [-2.01, 3.64, 32.12], [1.9, 3.65, 32.12], [-0.15, 1.47, 32.12], [0.18, 5.67, 32.12], [-0.07, 3.59, 30.4], [-1.95, 5.6, 30.4], [-0.02, 1.64, 30.03], [-0.01, 5.52, 30.03], [0.08, 7.48, 30.02], [1.94, 5.46, 30.15], [0.07, 1.9, 28.19], [-0.08, 5.36, 28.12], [0.0, 6.95, 26.66], [-0.01, 3.2, 26.53], [-1.93, 2.1, 26.27], [1.93, 2.16, 26.24]], "largest_force_eV_per_A": 0.017}, "notes_on_the_results": {"warnings": ["SrBi₂Ta₂O₉'s bare levels, and so the dipole, are those of its partly filled plane, and may be far from a real surface's. So may the line-up, where the crystals hardly bond.", "The joined cell has rearranged, moving an atom of O in SrBi₂Ta₂O₉ by 2.4 Å, and another search could end elsewhere."]}, "run_times": ["structure search with the learned potential PET-MAD and D3 (106 atoms): 272 s on 16 vCPUs (AMD EPYC).", "r²SCAN+rVV10 potentials and edges of a bulk crystal in our DFT code, 2 runs (5 to 28 atoms): 4 to 16 s each on 16 vCPUs (AMD EPYC).", "HSE06 band edges of a bulk crystal in our DFT code (5 atoms): 5 s on 16 vCPUs (Intel Xeon).", "HSE06 band edges of a bulk crystal in our DFT code (28 atoms): 33 s on 60 vCPUs (AMD EPYC).", "r²SCAN+rVV10 relaxation of a slab in our DFT code, 5 runs (50 to 106 atoms): 54 to 468 s each on 16 vCPUs (AMD EPYC, Intel Xeon).", "r²SCAN+rVV10 single point of a slab in our DFT code, 5 runs (50 to 106 atoms): 17 to 101 s each on 16 vCPUs (AMD EPYC, Intel Xeon)."]}